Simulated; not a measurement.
{"material": "I-42d AgAlSe₂(101) on Fm-3m GeTe(100)", "family": "junctions of semiconductors and insulators", "design": {"substrate": "GeTe Fm-3m", "film": "AgAlSe2", "fit": 1}, "method": "One abrupt interface between two stoichiometric slabs in vacuum, at 0 K, with the film strained to the substrate. Indices are on the axes of each space group's standard setting. Each crystal was relaxed beforehand in r²SCAN+rVV10 in VASP. The learned potential PET-MAD ranked its faces and endings, and with D3 chose the arrangement, and but for magnetic metals and some other magnets set the film's thinning and inner displacements and each slab's far face, which DFT holds as they are. r²SCAN+rVV10 in our DFT code (PAW, 480 eV, dipole correction) relaxed up to 6 Å on each side of the interface, and the same atoms of each slab alone, for up to three pairs of endings. The values are those of the pair with the highest work of separation less the cost of its two cuts, which is the potential's less what the bare slabs gain in DFT. Band edges are those of the unstrained bulk crystals in HSE06, plus any spin–orbit shift from r²SCAN in VASP, lined up by the atoms' potentials in each slab's middle, and followed to the interface along any field there.", "check_against_measurements": {"summary": "The valence offsets were compared with published measurements on 103 pairs, whatever face was measured, and the conduction offsets on 40, many of them derived from measured gaps. They were 0.91 and 0.93 eV off (root mean square). Half of the valence offsets were within 0.38 eV, but 19 missed by over 1 eV, and the worst by 3.9 eV. Sorted afterwards, those with a face that is said to be made neutral by a partly filled plane, or with a warning of a field, did no better than predicting no change, and those with a gap of over 6 eV were about 1.2 eV off. The work and the dipole are unchecked. About a fifth of the library was added after this comparison: most of its magnets, ordered alloys and semimetals, every crystal of over 24 atoms, and those with Pr, Nd or a noble gas.", "properties": {"valence offset": {"bar": "missed, with a mean error in a change of 0.92 eV, against a bar of 0.35 and 1.76 for predicting no change", "least_change_taken_as_resolved": "0.95 eV"}, "conduction offset": {"bar": "missed, with a mean error in a change of 0.70 eV, against a bar of 0.35 and 1.42 for predicting no change", "least_change_taken_as_resolved": "0.95 eV"}}}, "known_limit": "Our DFT code often warns that a k-mesh, which is shifted off Γ, lacks the crystal's symmetry. For 107 bulk crystals with that warning, the HSE06 gaps were within 0.1 eV of VASP's. Its effect on the slabs is untested.", "warnings": ["Spin–orbit coupling may close or invert GeTe's gap, which these edges don't allow for, so they may be out by a few tenths of an eV.", "Nothing tests how far the two crystals would react in time, or whether this interface could be grown. Other faces, endings or oxygen contents can give very different values."], "substrate": {"formula": "GeTe", "space_group": "Fm-3m", "lattice_lengths_A": [5.945, 5.945, 5.945], "face": "(100)", "cells_in_the_ending": 1, "outer_planes_before_relaxing": "GeTe, GeTe at 3.0 Å", "on_the_relaxed_bare_face": "each element's outermost atom lies at a depth of 0.0 Å for Te and 0.2 Å for Ge", "hse06_gap_eV": 0.28, "r2scan_rvv10_gap_without_spin_orbit_coupling_eV": 0.12, "spin_orbit_coupling_included": true, "bare_ionisation_energy_eV": 4.32, "bare_electron_affinity_eV": 4.04}, "film": {"formula": "AgAlSe2", "space_group": "I-42d", "lattice_lengths_A": [5.976, 5.976, 10.875], "face": "(101)", "cells_in_the_ending": 1, "outer_planes_before_relaxing": "Ag, Se at 0.7 Å, Ag at 1.3 Å, Se at 2.2 Å", "on_the_relaxed_bare_face": "each element's outermost atom lies at a depth of 0.0 Å for Se, 0.6 Å for Ag and 2.2 Å for Al", "note": "The lattice lengths are the unstrained crystal's, and the bare levels the strained film's.", "hse06_gap_eV": 2.31, "r2scan_rvv10_gap_without_spin_orbit_coupling_eV": 1.78, "spin_orbit_coupling_included": true, "bare_ionisation_energy_eV": 6.12, "bare_electron_affinity_eV": 3.81}, "fit": "2 cells of AgAlSe₂(101) on 4 of GeTe(100), with [010] along [001], in 70.7 Å² and 128 atoms; the film is strained by −0.5% and −4.2% in the plane and +2.3% along its normal", "values": {"valence_offset_eV": -1.08, "conduction_offset_eV": 0.95, "work_of_separation_J_per_m2": 0.42, "shortest_distance_across_A": 2.56, "interface_dipole_eV": 0.72, "alignment": "straddling (type I), with the lower conduction edge in GeTe and the higher valence edge in GeTe"}, "standard_errors": {"valence_offset_eV": 0.01, "conduction_offset_eV": 0.01, "interface_dipole_eV": 0.12}, "definitions": {"valence_offset_eV": "The film's valence edge less the substrate's.", "conduction_offset_eV": "The film's conduction edge less the substrate's.", "work_of_separation_J_per_m2": "The energy to part the interface into two relaxed slabs, with the film still strained.", "shortest_distance_across_A": "The shortest distance between an atom of the substrate and one of the film.", "interface_dipole_eV": "How far joining raises the film's levels against the substrate's, from where a common vacuum level puts them.", "standard_errors": "Rough allowances for tied endings, a field in a slab, charge in r²SCAN's bands or a semimetal's gap on the k-mesh. They aren't statistical, and leave out the method's own error."}, "search": ["the learned potential PET-MAD, with D3's dispersion, relaxed 32 placings of 2 pairs of endings, and has a work of separation of 0.41 J/m² for this one", "GeTe ends, before relaxing and in one cell of its face, in GeTe, GeTe at 3.0 Å", "AgAlSe₂ ends, before relaxing and in one cell of its face, in Ag, Se at 0.7 Å, Ag at 1.3 Å, Se at 2.2 Å"], "other_endings": ["in the same DFT with AgAlSe₂ ending in Se, Al at 0.5 Å, Se at 1.1 Å, Al at 1.8 Å, which ranks 0.00 J/m² behind: valence offset −1.06 eV, conduction offset +0.97 eV, dipole +0.96 eV and work of separation 0.42 J/m², with a bare ionisation energy of 6.33 eV for AgAlSe₂ and Se–Ge nearest across (its joined cell's furthest atom, of Te, moved 1.20 Å; less sure, for next to no gap in the joined cell)", "another pair of endings ties with the first, in this ranking or in the potential's alone, so its values could have come first"], "bonding": "shortest distance across 2.56 Å (Se–Ge, the film's atom first); contacts within 1.17 times their covalent radii and 0.7 Å of both atoms' shortest: Se–Ge 1.4 per nm² at 2.56 Å, Ag–Ge 4.2 per nm² at 2.62–2.87 Å, Ag–Te 4.2 per nm² at 2.82–3.09 Å", "structure": {"cell_A": [[4.204, 4.204, 0.0], [-8.407, 8.407, 0.0], [0.0, 0.0, 57.6]], "symbols": "Ge Te Ge Te Ge Te Ge Te Ge Te Ge Te Ge Te Ge Te Ge Te Ge Te Ge Te Ge Te Ge Te Ge Te Ge Te Ge Te Ge Te Ge Te Ge Te Ge Te Ge Te Ge Te Ge Te Ge Te Ge Te Ge Te Ge Te Ge Te Ge Te Ge Te Ge Te Ge Te Se Al Se Al Se Ag Se Ag Se Al Se Al Se Ag Se Ag Se Al Se Al Se Ag Se Ag Se Al Se Al Se Ag Se Ag Se Al Se Al Se Ag Se Ag Se Al Se Al Se Ag Se Ag Se Al Se Al Se Ag Se Ag Se Al Se Al Se Ag Se Ag", "substrate_atoms": 64, "positions_from_the_learned_potential_A": [[-2.1, 6.47, 7.36], [0.0, 8.29, 7.19], [-4.21, 4.3, 10.02], [-2.1, 6.2, 10.14], [-2.1, 6.31, 13.16], [-4.2, 4.2, 13.16], [0.0, 8.41, 16.14], [-2.1, 6.31, 16.14], [-2.1, 6.31, 19.11], [0.0, 8.41, 19.11], [0.0, 8.41, 22.08], [-2.1, 6.31, 22.08], [-2.04, 6.46, 25.2], [0.02, 8.38, 25.01], [-0.11, 8.44, 28.21], [-2.04, 6.45, 28.03], [-6.3, 6.47, 7.36], [-4.2, 8.29, 7.19], [-4.21, 8.5, 10.02], [-2.1, 10.41, 10.14], [-2.1, 10.51, 13.16], [-4.2, 8.41, 13.16], [-4.2, 8.41, 16.14], [-2.1, 10.51, 16.14], [-2.1, 10.51, 19.11], [-4.2, 8.41, 19.11], [-4.2, 8.41, 22.08], [-2.1, 10.51, 22.08], [-2.25, 10.48, 25.13], [-4.19, 8.4, 25.03], [-4.15, 8.19, 28.48], [-6.21, 6.27, 28.04], [2.1, 2.27, 7.36], [-4.2, 12.49, 7.19], [-0.0, 0.09, 10.02], [-6.3, 10.41, 10.14], [2.1, 2.1, 13.16], [0.0, 0.0, 13.16], [0.0, 0.0, 16.14], [2.1, 2.1, 16.14], [2.1, 2.1, 19.11], [0.0, 0.0, 19.11], [0.0, 0.0, 22.08], [2.1, 2.1, 22.08], [-6.28, 10.5, 25.07], [-4.27, 12.49, 25.08], [0.01, 0.07, 27.89], [-6.34, 10.32, 27.79], [-2.1, 2.27, 7.36], [0.0, 4.08, 7.19], [-0.0, 4.3, 10.02], [2.1, 6.2, 10.14], [2.1, 6.31, 13.16], [0.0, 4.2, 13.16], [-0.0, 4.2, 16.14], [2.1, 6.31, 16.14], [2.1, 6.31, 19.11], [-0.0, 4.2, 19.11], [-0.0, 4.2, 22.08], [2.1, 6.31, 22.08], [-2.16, 2.28, 25.02], [-0.05, 4.13, 25.22], [0.34, 4.02, 28.03], [2.1, 6.08, 28.2], [-0.65, 1.88, 50.41], [1.29, 1.38, 49.31], [-6.39, 7.6, 49.57], [-4.18, 7.41, 48.73], [2.53, 2.98, 48.16], [-3.34, 11.09, 47.34], [-3.6, 8.54, 46.67], [1.08, 2.23, 46.11], [-7.06, 8.17, 45.12], [-4.75, 7.97, 44.68], [1.92, 3.63, 44.0], [-4.25, 11.68, 43.31], [-4.06, 9.36, 42.88], [0.5, 2.83, 41.94], [-7.92, 8.67, 41.32], [-5.35, 8.67, 40.7], [1.19, 4.12, 39.76], [3.51, 3.92, 39.32], [-4.54, 10.09, 38.64], [-2.3, 9.73, 37.95], [-0.01, 1.11, 37.52], [-5.95, 9.28, 36.58], [-5.97, 6.72, 35.96], [2.9, 4.7, 35.31], [-5.23, 10.6, 34.51], [-2.93, 10.41, 33.95], [-0.5, 1.85, 33.22], [-6.6, 9.96, 32.67], [-6.38, 7.61, 32.19], [2.48, 5.51, 30.93], [2.41, 2.81, 30.82], [-3.6, 10.31, 30.4], [-2.75, 8.19, 50.41], [-0.81, 7.69, 49.31], [-0.08, 5.5, 49.57], [2.12, 5.31, 48.73], [-3.78, 5.08, 48.16], [-1.23, 4.78, 47.34], [-1.5, 2.23, 46.67], [-1.02, 8.53, 46.11], [-0.76, 6.07, 45.12], [1.56, 5.87, 44.68], [-4.39, 5.73, 44.0], [-2.15, 5.38, 43.31], [-1.96, 3.06, 42.88], [-1.6, 9.13, 41.94], [-1.61, 6.57, 41.32], [0.95, 6.57, 40.7], [-5.11, 6.22, 39.76], [-2.8, 6.02, 39.32], [-2.44, 3.78, 38.64], [-0.2, 3.43, 37.95], [-2.11, 7.41, 37.52], [0.35, 7.18, 36.58], [0.34, 4.62, 35.96], [-3.41, 6.78, 35.32], [-3.17, 4.29, 34.43], [-0.84, 4.08, 33.94], [-2.6, 8.15, 33.22], [-0.33, 7.76, 32.61], [-0.06, 5.44, 32.14], [-3.93, 7.52, 31.0], [-3.87, 4.81, 30.71], [-1.34, 4.21, 30.09]], "relaxed_positions_A": [[-2.1, 6.47, 7.36], [0.0, 8.29, 7.19], [-4.21, 4.3, 10.02], [-2.1, 6.2, 10.14], [-2.1, 6.31, 13.16], [-4.2, 4.2, 13.16], [0.0, 8.41, 16.14], [-2.1, 6.31, 16.14], [-2.1, 6.31, 19.11], [0.0, 8.41, 19.11], [0.0, 8.41, 22.08], [-2.1, 6.31, 22.08], [-1.93, 6.38, 25.24], [-0.02, 8.38, 25.02], [0.13, 8.61, 28.29], [-2.07, 6.37, 28.01], [-6.3, 6.47, 7.36], [-4.2, 8.29, 7.19], [-4.21, 8.5, 10.02], [-2.1, 10.41, 10.14], [-2.1, 10.51, 13.16], [-4.2, 8.41, 13.16], [-4.2, 8.41, 16.14], [-2.1, 10.51, 16.14], [-2.1, 10.51, 19.11], [-4.2, 8.41, 19.11], [-4.2, 8.41, 22.08], [-2.1, 10.51, 22.08], [-2.0, 10.55, 25.08], [-4.25, 8.33, 25.03], [-3.84, 8.44, 28.52], [-6.29, 6.23, 28.05], [2.1, 2.27, 7.36], [-4.2, 12.49, 7.19], [-0.0, 0.09, 10.02], [-6.3, 10.41, 10.14], [2.1, 2.1, 13.16], [0.0, 0.0, 13.16], [0.0, 0.0, 16.14], [2.1, 2.1, 16.14], [2.1, 2.1, 19.11], [0.0, 0.0, 19.11], [0.0, 0.0, 22.08], [2.1, 2.1, 22.08], [-6.16, 10.41, 25.06], [-4.28, 12.53, 25.04], [0.06, 0.06, 27.84], [-6.27, 10.25, 27.76], [-2.1, 2.27, 7.36], [0.0, 4.08, 7.19], [-0.0, 4.3, 10.02], [2.1, 6.2, 10.14], [2.1, 6.31, 13.16], [0.0, 4.2, 13.16], [0.0, 4.2, 16.14], [2.1, 6.31, 16.14], [2.1, 6.31, 19.11], [0.0, 4.2, 19.11], [0.0, 4.2, 22.08], [2.1, 6.31, 22.08], [-2.04, 2.21, 24.99], [-0.03, 4.17, 25.23], [0.42, 3.98, 28.05], [2.11, 6.14, 28.24], [-0.63, 1.96, 50.46], [1.31, 1.45, 49.36], [-6.37, 7.67, 49.62], [-4.16, 7.48, 48.77], [2.54, 3.05, 48.2], [-3.32, 11.16, 47.38], [-3.58, 8.61, 46.72], [1.1, 2.3, 46.16], [-7.05, 8.24, 45.16], [-4.73, 8.04, 44.73], [1.94, 3.7, 44.05], [-4.23, 11.75, 43.36], [-4.04, 9.44, 42.92], [0.52, 2.9, 41.98], [-7.9, 8.75, 41.37], [-5.34, 8.75, 40.75], [1.21, 4.19, 39.81], [3.53, 3.99, 39.37], [-4.52, 10.16, 38.69], [-2.28, 9.8, 38.0], [0.01, 1.18, 37.57], [-5.94, 9.36, 36.63], [-5.95, 6.8, 36.01], [2.92, 4.8, 35.36], [-5.21, 10.69, 34.55], [-2.91, 10.48, 34.01], [-0.5, 1.93, 33.25], [-6.59, 10.05, 32.72], [-6.34, 7.7, 32.26], [2.57, 5.51, 30.95], [2.35, 2.85, 30.81], [-3.59, 10.48, 30.53], [-2.73, 8.26, 50.46], [-0.79, 7.76, 49.36], [-0.06, 5.57, 49.62], [2.14, 5.38, 48.77], [-3.76, 5.16, 48.2], [-1.22, 4.86, 47.38], [-1.48, 2.31, 46.72], [-1.01, 8.6, 46.16], [-0.74, 6.14, 45.16], [1.58, 5.94, 44.73], [-4.37, 5.81, 44.05], [-2.13, 5.45, 43.36], [-1.94, 3.13, 42.92], [-1.58, 9.21, 41.98], [-1.59, 6.64, 41.37], [0.97, 6.65, 40.75], [-5.1, 6.29, 39.81], [-2.78, 6.09, 39.37], [-2.42, 3.86, 38.69], [-0.18, 3.5, 38.0], [-2.09, 7.49, 37.57], [0.37, 7.26, 36.63], [0.36, 4.69, 36.01], [-3.38, 6.88, 35.35], [-3.15, 4.37, 34.47], [-0.82, 4.17, 33.99], [-2.57, 8.24, 33.23], [-0.29, 7.85, 32.63], [0.0, 5.53, 32.2], [-3.92, 7.63, 31.02], [-3.73, 4.93, 30.78], [-1.17, 4.1, 30.25]], "largest_force_eV_per_A": 0.042}, "run_times": ["structure search with the learned potential PET-MAD and D3 (128 atoms): 363 s on 16 vCPUs (AMD EPYC).", "r²SCAN+rVV10 potentials and edges of a bulk crystal in our DFT code, 2 runs (2 to 8 atoms): 3 to 6 s each on 16 vCPUs (AMD EPYC).", "HSE06 band edges of a bulk crystal in our DFT code, 2 runs (2 to 8 atoms): 5 to 9 s each on 16 vCPUs (AMD EPYC).", "r²SCAN+rVV10 relaxation of a slab in our DFT code, 5 runs (64 to 128 atoms): 120 to 1,258 s each on 16 vCPUs (Intel Xeon).", "r²SCAN+rVV10 single point of a slab in our DFT code, 5 runs (64 to 128 atoms): 72 to 290 s each on 16 vCPUs (Intel Xeon)."]}